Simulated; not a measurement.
{"formula": "BaSnSi2O6", "space_group": "Cmcm", "property": "Bader charges", "method": {"name": "r²SCAN, with Bader's analysis of the density", "program": "our DFT code", "known_error": "In our tests on over 100 crystals, our DFT code's and VASP's mean charges of an element differed by 0.01 e in the median, and by about 0.3 e at most, in perchlorates, where our DFT code's match a calculation with all the electrons."}, "notes": ["Sites are numbered by element in the order of the structure's list, and are given only where an element's atoms differ by 0.05 e or more.", "A Bader charge is not an oxidation state: in a salt it's usually smaller, and in an alloy it also counts how the atoms share the space.", "Our own script averages the atoms' charges, and gives any maximum of the density on a bond between two like atoms of a non-metal or metalloid to those atoms.", "The values leave out spin–orbit coupling.", "The remaining notes are on the crystal's structure and ground state.", "The gap in r²SCAN is typically 20 to 30% too narrow, by our tests."], "values": {"mean_charges_e": {"Ba": 1.66, "Sn": 1.43, "Si": 3.33, "O": -1.63}, "charges_of_unlike_sites_e": {"O1": -1.72, "O2": -1.71, "O3": -1.58}, "mean_basin_volumes_Å3": {"Ba": 24.1, "Sn": 25.5, "Si": 2.8, "O": 16.0}}, "structure": {"cell": {"a": 5.435, "b": 15.449, "c": 7.205}, "sites": [["Ba", "4c", 0, 0.2851, 0.25], ["Sn", "4c", 0, 0.5792, 0.25], ["Si", "8f", 0, 0.104, 0.5268], ["O", "4a", 0, 0, 0], ["O", "4c", 0, 0.8727, 0.25], ["O", "16h", 0.2463, 0.147, 0.057]], "relaxed_in": "r²SCAN", "starting_structure": "a guess, made by putting other elements into another crystal's structure, and relaxing or resizing it with learned potentials"}, "ground_state": {"method": "r²SCAN", "program": "our DFT code", "energy_above_hull_meV_per_atom": 1, "magnetic_order": "none"}, "run_times": {"this_property": ["Our DFT code, r²SCAN single point with Bader charges (20 atoms, 144 k-points): 33 s on 4 vCPUs (AMD EPYC)."]}}